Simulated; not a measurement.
{"subject": "Diffusion of P in place of Al, with one Al vacancy, along the coincidence interface of Al3Sc(111) with Ta-terminated WC-type TaN(0001)", "series": ["Vacancies, alone or with a guest, diffusing along the coincidence interface of Al3Sc(111) with Ta-terminated WC-type TaN(0001), in which the moving element changes", "Diffusion of P in place of Al, with one Al vacancy, along interfaces of Al3Sc (L12), in which the liner or cap changes"], "method": "Plane-wave PAW r²SCAN, at a cutoff of 510 eV, with no spin–orbit coupling, zero-point energy, tunnelling or entropy. The periodic cell has 156 sites and one defect, 10.0 Å from its images. Its size is fixed, as are the atoms at its second interface, 14.3 Å away through the Al3Sc and 11.1 Å on the other side. The perfect crystal's cell has 108 sites, and meshes that are about as dense. A learned potential proposed the defect's forms and the hops between them, some of several atoms at once, from 4.5 Å into the Al3Sc, where heights are negative, to 1.0 Å beyond the interface. The guest wasn't tried on the sites of the TaN or inside that, where it may lie lower. An optimiser of ours then relaxed on r²SCAN's forces the forms that might be lowest, and the forms and saddles of the lowest routes, aiming at 0.03 eV/Å, on 4 k-points and with a Gaussian smearing of 0.25 eV. Those runs had no spin. It passed by those of the host's hops that the potential, corrected by the case's DFT results, put about 0.3 eV or more under their route's top. Hops in which atoms pass from site to site in a ring round the cell, or that take an antisite about half its width from the rest of the defect, were left out. Each relaxed hop was traced from end to end, in steps that move no atom by more than about 1 Å, so a short one may have no points but its ends and its top. No frequencies were calculated. Each energy is a single point on 27 k-points, with a search for lower electronic states, extrapolated from a smearing of 0.15 eV. There the program solves a few k-points and interpolates to the rest, and the search's trials take a coarser mesh. The other methods are such single points on r²SCAN's deciding structures, on 27 k-points, scaled to their own volume of Al3Sc: PBEsol (480 eV, lengths × 0.9961) and RPBE (480 eV, lengths × 1.0128). Lengths, charges and moments are r²SCAN's. A route is a chain of hops that carries P on without end, at least partly along the named direction, and its migration barrier is its highest point over that defect's lowest form. A guest and its vacancy or extra atom travel together, within about half the cell's width, so routes on which they part are left out. Of the host's atoms only Al was sent from site to site, so forms and routes with antisites weren't sought, though any that turned up count. They could raise or lower the barrier. Each migration barrier counts from the lowest state in its own cell, so where the interface binds the mover it can have a higher one than the crystal and still carry more.", "known_errors": "In random cases without a gap, a second search, twice as hard and on another potential, changed the easiest direction's value by 0.03 eV on average (2% of the mean value), and by over 0.1 eV in 4 of 32, and the other direction's by 0.02 eV on average (1% of the mean value), and by over 0.1 eV in 3 of 32. In tests, mostly of metals' grain boundaries, a new search in a cell of about twice the area changed the easiest direction's value by 0.15 eV on average (8% of the mean value), and by over 0.1 eV in 7 of 12, and the other direction's by 0.13 eV on average (6% of the mean value), and by over 0.1 eV in 3 of 11. One ordered boundary or interface at 0 K isn't a real one, which is more disordered and has many routes. ", "lab_check": "This sort missed its lab check, of activation energies along wires' interfaces. Differences between liners or caps were off by 0.39 eV, or 128% of their measured size. Real liners and caps are often amorphous, and ours are crystals.", "clean_interface": {"method": "r²SCAN", "surface_cells_of_wire_and_partner": [1, 4], "angle_between_their_shortest_lattice_vectors_deg": 0.0, "wire_strain_percent": 0, "partner_principal_strains_percent": [-1.6, -1.6], "wire_thickness_A": 14.3, "partner_thickness_A": 11.1, "wire_atoms_in_a_full_layer": 12, "wire_atoms_added_at_the_interface": 0, "wires_outer_layers": [{"atoms": 12, "spacing_from_the_partners_first_layer_A": 2.37}], "pairs_across_the_interface": {"Al-N": {"shortest_A": 3.78}, "Al-Ta": {"shortest_A": 2.82, "within_3.49_A": {"pairs_per_nm2": 31.1, "mean_A": 2.85}}, "Sc-N": {"shortest_A": 4.02}, "Sc-Ta": {"shortest_A": 3.06, "within_4.08_A": {"pairs_per_nm2": 10.4, "mean_A": 3.06}}}, "work_of_separation_J_m2": 4.36, "work_of_parting_one_layer_within_the_wire_J_m2": 2.73, "found_by": "learned potentials' searches over translations and the number of the wire's formula units, with the lowest forms relaxed in r²SCAN. The orientation and termination were chosen, and the interface was kept sharp."}, "in_the_perfect_crystal": [{"defect": "P in place of Al, with one Al vacancy", "searched": {"PET-MAD": {"starts": 30, "forms": 9, "paths": 18}, "r²SCAN": {"forms": 3, "paths": 3, "further_tops_looked_at": 2}}, "forms": [{"form": "A", "P": {"neighbours_A": {"Sc": [2.74, 2.74, 2.78, 2.78], "Al": [2.89, 2.89, 2.93, 2.97, 2.97, 2.99, 2.99]}, "next_atom_beyond_those_A": 4.01, "Voronoi_volume_A3": 18.0, "from_the_nearest_Al_site_A": 0.05, "Bader_charge_e": -1.65}, "emptiest_Al_site_before_it_was_emptied": {"neighbours_A": {"Sc": [2.89, 2.89, 2.89, 2.89], "Al": [2.89, 2.89, 2.89, 2.89, 2.89, 2.89, 2.89, 2.89]}, "next_atom_beyond_those_A": 4.09, "Voronoi_volume_A3": 17.1}, "nearest_atom_to_that_site_now_A": 2.81, "P_to_that_A": 2.85, "over_the_lowest_form_eV": {"r²SCAN": 0.0}}, {"form": "B", "P": {"neighbours_A": {"Sc": [2.73, 2.75, 2.78, 2.78], "Al": [2.93, 2.93, 2.94, 2.94, 2.96, 2.96, 2.96, 2.96]}, "next_atom_beyond_those_A": 4.06, "Voronoi_volume_A3": 16.9, "from_the_nearest_Al_site_A": 0.02, "Bader_charge_e": -1.65}, "emptiest_Al_site_before_it_was_emptied": {"neighbours_A": {"Sc": [2.89, 2.89, 2.89, 2.89], "Al": [2.89, 2.89, 2.89, 2.89, 2.89, 2.89, 2.89, 2.89]}, "next_atom_beyond_those_A": 4.09, "Voronoi_volume_A3": 17.1}, "nearest_atom_to_that_site_now_A": 2.84, "P_to_that_A": 5.8, "over_the_lowest_form_eV": {"r²SCAN": 0.3}}, {"form": "C", "P": {"neighbours_A": {"Sc": [2.75, 2.77, 2.77, 2.77], "Al": [2.91, 2.92, 2.92, 2.94, 2.97, 2.97, 2.98, 2.98]}, "next_atom_beyond_those_A": 4.06, "Voronoi_volume_A3": 16.9, "from_the_nearest_Al_site_A": 0.03, "Bader_charge_e": -1.66}, "emptiest_Al_site_before_it_was_emptied": {"neighbours_A": {"Sc": [2.89, 2.89, 2.89, 2.89], "Al": [2.89, 2.89, 2.89, 2.89, 2.89, 2.89, 2.89, 2.89]}, "next_atom_beyond_those_A": 4.09, "Voronoi_volume_A3": 17.1}, "nearest_atom_to_that_site_now_A": 2.84, "P_to_that_A": 4.99, "over_the_lowest_form_eV": {"r²SCAN": 0.33}}], "main_hops": [{"hop": 1, "between_forms": ["A", "A"], "atoms_that_move_A": [["P", 2.81]], "P_at_the_top": {"neighbours_A": {"Al": [2.41, 2.42, 2.82, 2.82], "Sc": [2.67, 2.67]}, "next_atom_beyond_those_A": 3.65, "Voronoi_volume_A3": 20.4, "Bader_charge_e": -1.9}, "top_over_its_two_ends_eV": {"r²SCAN": [0.77, 0.77]}, "top_over_the_lowest_form_eV": {"r²SCAN": 0.77}}, {"hop": 2, "between_forms": ["C", "B"], "atoms_that_move_A": [["Al", 2.8]], "Al_at_the_top": {"neighbours_A": {"Al": [2.54, 2.56, 3.0, 3.0], "Sc": [2.76, 2.84]}, "next_atom_beyond_those_A": 3.35, "Voronoi_volume_A3": 21.9, "Bader_charge_e": -0.68}, "top_over_its_two_ends_eV": {"r²SCAN": [0.96, 0.99]}, "top_over_the_lowest_form_eV": {"r²SCAN": 1.29}}], "lowest_route_in_any_direction": {"hops_in_a_repeat": 8, "repeat_A": 4.09, "highest_hop": 2, "migration_barrier_eV": {"r²SCAN": 1.29, "PBEsol": 1.14, "RPBE": 1.08}}}], "at_the_interface": [{"defect": "P in place of Al, with one Al vacancy", "searched": {"PET-MAD": {"starts": 84, "forms": 54, "paths": 114}, "r²SCAN": {"forms": 9, "paths": 5, "further_tops_looked_at": 5}}, "forms": [{"form": "A", "P": {"height_A": -0.91, "neighbours_A": {"Ta": [2.63, 2.64, 2.71], "Sc": [2.77, 2.83, 2.97], "Al": [2.83, 2.84, 3.13, 3.18]}, "next_atom_beyond_those_A": 3.32, "Voronoi_volume_A3": 17.8, "from_the_nearest_Al_site_A": 0.25}, "emptiest_Al_site_before_it_was_emptied": {"height_A": -3.64, "neighbours_A": {"Sc": [2.84, 2.88, 2.89, 2.89], "Al": [2.86, 2.86, 2.89, 2.89, 2.92, 2.92, 3.02, 3.02]}, "next_atom_beyond_those_A": 4.08, "Voronoi_volume_A3": 17.3}, "nearest_atom_to_that_site_now_A": 2.69, "P_to_that_A": 3.25, "over_the_lowest_form_eV": {"r²SCAN": 0.0}}, {"form": "B", "P": {"height_A": -0.91, "neighbours_A": {"Ta": [2.63, 2.64, 2.71], "Sc": [2.76, 2.83, 2.97], "Al": [2.83, 2.84, 3.13, 3.17]}, "next_atom_beyond_those_A": 3.32, "Voronoi_volume_A3": 17.8, "from_the_nearest_Al_site_A": 0.25}, "emptiest_Al_site_before_it_was_emptied": {"height_A": -3.64, "neighbours_A": {"Sc": [2.84, 2.88, 2.89, 2.89], "Al": [2.86, 2.86, 2.89, 2.89, 2.92, 2.92, 3.02, 3.02]}, "next_atom_beyond_those_A": 4.08, "Voronoi_volume_A3": 17.3}, "nearest_atom_to_that_site_now_A": 2.69, "P_to_that_A": 3.24, "over_the_lowest_form_eV": {"r²SCAN": 0.0}}, {"form": "C", "P": {"height_A": -3.73, "neighbours_A": {"Sc": [2.69, 2.72, 2.74, 2.79], "Al": [2.82, 2.88, 2.93, 2.97, 2.99, 3.15, 3.19]}, "next_atom_beyond_those_A": 3.97, "Voronoi_volume_A3": 18.1, "from_the_nearest_Al_site_A": 0.1}, "emptiest_Al_site_before_it_was_emptied": {"height_A": -3.64, "neighbours_A": {"Sc": [2.84, 2.88, 2.89, 2.89], "Al": [2.86, 2.86, 2.89, 2.89, 2.92, 2.92, 3.02, 3.02]}, "next_atom_beyond_those_A": 4.08, "Voronoi_volume_A3": 17.3}, "nearest_atom_to_that_site_now_A": 2.68, "P_to_that_A": 2.89, "over_the_lowest_form_eV": {"r²SCAN": 0.02}}, {"form": "D", "P": {"height_A": -3.65, "neighbours_A": {"Sc": [2.7, 2.73, 2.74, 2.75], "Al": [2.84, 2.92, 2.96, 3.01, 3.04, 3.08, 3.1]}, "next_atom_beyond_those_A": 4.01, "Voronoi_volume_A3": 18.3, "from_the_nearest_Al_site_A": 0.03}, "emptiest_Al_site_before_it_was_emptied": {"height_A": -3.64, "neighbours_A": {"Sc": [2.84, 2.88, 2.89, 2.89], "Al": [2.86, 2.86, 2.89, 2.89, 2.92, 2.92, 3.02, 3.02]}, "next_atom_beyond_those_A": 4.08, "Voronoi_volume_A3": 17.3}, "nearest_atom_to_that_site_now_A": 2.77, "P_to_that_A": 2.83, "over_the_lowest_form_eV": {"r²SCAN": 0.07}}, {"form": "E", "P": {"height_A": -3.69, "neighbours_A": {"Sc": [2.71, 2.71, 2.73, 2.75], "Al": [2.87, 2.9, 2.91, 2.93, 3.04, 3.12, 3.12, 3.14]}, "next_atom_beyond_those_A": 4.0, "Voronoi_volume_A3": 17.1, "from_the_nearest_Al_site_A": 0.06}, "emptiest_Al_site_before_it_was_emptied": {"height_A": -3.64, "neighbours_A": {"Sc": [2.84, 2.88, 2.89, 2.89], "Al": [2.86, 2.86, 2.89, 2.89, 2.92, 2.92, 3.02, 3.02]}, "next_atom_beyond_those_A": 4.08, "Voronoi_volume_A3": 17.3}, "nearest_atom_to_that_site_now_A": 2.63, "P_to_that_A": 5.74, "over_the_lowest_form_eV": {"r²SCAN": 0.31}}], "main_hops": [{"hop": 1, "between_forms": ["C", "C"], "atoms_that_move_A": [["P", 2.85]], "P_at_the_top": {"height_A": -4.0, "neighbours_A": {"Al": [2.41, 2.47, 2.81, 2.82], "Sc": [2.59, 2.66]}, "next_atom_beyond_those_A": 3.65, "Voronoi_volume_A3": 20.5}, "top_over_its_two_ends_eV": {"r²SCAN": [1.02, 1.02]}, "top_over_the_lowest_form_eV": {"r²SCAN": 1.04}}, {"hop": 2, "between_forms": ["D", "one that isn't listed"], "atoms_that_move_A": [["Al", 2.92]], "Al_at_the_top": {"height_A": -4.02, "neighbours_A": {"Al": [2.53, 2.55, 2.83, 2.85], "Sc": [2.76, 2.81]}, "next_atom_beyond_those_A": 3.56, "Voronoi_volume_A3": 21.8}, "top_over_the_lowest_form_eV": {"r²SCAN": 1.14}}, {"hop": 3, "between_forms": ["one that isn't listed", "one that isn't listed"], "atoms_that_move_A": [["Al", 2.92]], "Al_at_the_top": {"height_A": -4.02, "neighbours_A": {"Al": [2.53, 2.54, 2.83, 2.85], "Sc": [2.76, 2.81]}, "next_atom_beyond_those_A": 3.55, "Voronoi_volume_A3": 21.7}, "top_over_the_lowest_form_eV": {"r²SCAN": 1.15}}, {"hop": 4, "between_forms": ["D", "E"], "atoms_that_move_A": [["Al", 2.94]], "Al_at_the_top": {"height_A": -4.01, "neighbours_A": {"Al": [2.51, 2.54, 2.85, 2.89], "Sc": [2.75, 2.8]}, "next_atom_beyond_those_A": 3.58, "Voronoi_volume_A3": 21.7}, "top_over_its_two_ends_eV": {"r²SCAN": [1.09, 0.85]}, "top_over_the_lowest_form_eV": {"r²SCAN": 1.16}}], "lowest_route_along_[10-1]": {"hops_in_a_repeat": 18, "repeat_A": {"[10-1]": 2.89, "[-12-1]": 5.0}, "highest_hop": 4, "migration_barrier_eV": {"r²SCAN": 1.16, "PBEsol": 1.14, "RPBE": 1.02}}, "lowest_route_along_[-12-1]": {"hops_in_a_repeat": 18, "repeat_A": {"[10-1]": 2.89, "[-12-1]": 5.0}, "highest_hop": 4, "migration_barrier_eV": {"r²SCAN": 1.16, "PBEsol": 1.14, "RPBE": 1.02}}}], "result": {"in the perfect crystal": {"migration_barrier_eV": {"r²SCAN": 1.29, "PBEsol": 1.14, "RPBE": 1.08}}, "along [10-1]": {"migration_barrier_eV": {"r²SCAN": 1.16, "PBEsol": 1.14, "RPBE": 1.02}}, "along [-12-1]": {"migration_barrier_eV": {"r²SCAN": 1.16, "PBEsol": 1.14, "RPBE": 1.02}}, "segregation_energy_eV_negative_if_bound": {"r²SCAN": -0.17, "PBEsol": -0.13, "RPBE": -0.08}, "easiest_top_over_the_lowest_state_in_the_perfect_crystal_eV": {"r²SCAN": 0.99, "PBEsol": 1.01, "RPBE": 0.93}, "easiest_direction_less_the_perfect_crystal_eV": {"r²SCAN": -0.13, "PBEsol": 0.0, "RPBE": -0.07}, "agreement": "In r²SCAN and RPBE the migration barrier is lower along the interface. In PBEsol the difference is within 0.05 eV of zero. They span 0.13 eV, or 100% of the largest.", "with_the_segregation_energy_counted": {"about": "That difference plus the segregation energy is the change in the activation energy of the flux that this defect carries, while it's dilute and in equilibrium with the perfect crystal. A strongly bound one soon fills its sites, and then gains less. Another defect may carry more.", "easiest_direction_less_the_perfect_crystal_eV": {"r²SCAN": -0.3, "PBEsol": -0.13, "RPBE": -0.15}, "agreement": "The methods agree on the sign. In r²SCAN, PBEsol and RPBE that flux has a lower activation energy along the interface. They span 0.17 eV, or 57% of the largest."}, "log10_rates": {"about": "The common logarithm of (kT/h) exp(−E/kT), per second, with that migration barrier as E. The prefactor is assumed, and entropies and correlation are left out, so it may be off by a few powers of ten. It's for a defect that is already there.", "at_100_C": {"easiest direction": {"r²SCAN": -2.8, "PBEsol": -2.5, "RPBE": -0.9, "spread": 1.9}, "perfect crystal": {"r²SCAN": -4.5, "PBEsol": -2.5, "RPBE": -1.7, "spread": 2.8}}, "at_400_C": {"easiest direction": {"r²SCAN": 4.5, "PBEsol": 4.6, "RPBE": 5.5, "spread": 1.0}, "perfect crystal": {"r²SCAN": 3.5, "PBEsol": 4.6, "RPBE": 5.1, "spread": 1.6}}}}, "structures": {"of": "P in place of Al, with one Al vacancy, at the interface, relaxed in r²SCAN", "cell_A": [[8.6688, 5.0049, 0.0], [-8.6688, 5.0049, 0.0], [-2.8896, 1.6683, 25.4146]], "interface_at_z_A": 12.71, "symbols": "Sc N N N N Ta Ta Ta Ta Sc N N N N Ta Ta Ta Ta Sc N N N N Ta Ta Ta Ta Al Al Al Al Al Al Al Al Al Sc Sc Sc Sc Sc Ta Ta Ta Ta N N N N Ta Ta Ta Ta N N N N Ta Ta Ta Ta Sc Sc Sc Sc Sc Ta Ta Ta Ta N N N N Ta Ta Ta Ta N N N N Ta Ta Ta Ta Sc Sc Sc Sc Sc Ta Ta Ta Ta N N N N Ta Ta Ta Ta N N N N Ta Ta Ta Ta Al Al Al Al Al Al Al Al Al Al Al Al Al Al Al Al Al Al Al Al Al Al Al Al Al Al Al Al Al Al Al Al Al Al Al Al Al Al Al Al Al Al Al P", "lowest_form_A": [[1.45, 2.5, 25.11], [1.45, 2.5, 21.14], [-2.9, 5.01, 21.14], [-1.44, 2.5, 21.14], [0.01, 5.01, 21.14], [-0.0, 3.34, 22.6], [-4.33, 5.84, 22.64], [-2.89, 3.34, 22.6], [-1.44, 5.84, 22.6], [-1.44, 7.51, 25.11], [-1.44, 7.51, 21.14], [-5.78, 10.02, 21.14], [-4.33, 7.5, 21.14], [-2.88, 10.02, 21.14], [-2.89, 8.35, 22.6], [-7.22, 10.85, 22.64], [-5.78, 8.35, 22.6], [-4.33, 10.84, 22.6], [4.34, 7.51, 25.11], [4.34, 7.51, 21.14], [-0.0, 10.02, 21.14], [1.45, 7.5, 21.14], [2.9, 10.02, 21.14], [2.89, 8.35, 22.6], [-1.44, 10.85, 22.64], [0.0, 8.35, 22.6], [1.45, 10.84, 22.6], [-2.83, 4.97, 24.92], [-1.44, 2.57, 24.92], [-0.06, 4.97, 24.92], [-5.72, 9.98, 24.92], [-4.33, 7.58, 24.92], [-2.94, 9.98, 24.92], [0.06, 9.98, 24.92], [1.45, 7.58, 24.92], [2.84, 9.98, 24.92], [-1.45, 4.18, 1.97], [1.43, 2.51, 4.34], [4.33, 0.86, 6.72], [-1.46, 4.12, 9.21], [1.35, 2.5, 11.34], [-0.0, 3.34, 13.9], [-4.33, 5.84, 13.84], [-2.88, 3.34, 13.91], [-1.44, 5.85, 13.92], [1.45, 2.51, 15.37], [-2.89, 5.01, 15.36], [-1.44, 2.5, 15.35], [0.01, 5.01, 15.36], [0.01, 3.34, 16.8], [-4.33, 5.84, 16.79], [-2.88, 3.34, 16.8], [-1.44, 5.84, 16.8], [1.45, 2.5, 18.25], [-2.89, 5.01, 18.25], [-1.44, 2.5, 18.25], [0.01, 5.01, 18.25], [0.0, 3.34, 19.7], [-4.33, 5.84, 19.71], [-2.89, 3.34, 19.7], [-1.44, 5.84, 19.7], [-4.34, 9.18, 1.96], [-1.46, 7.52, 4.35], [1.42, 5.84, 6.73], [-4.36, 9.18, 9.11], [-1.44, 7.52, 11.35], [-2.89, 8.34, 13.91], [-7.22, 10.85, 13.83], [-5.78, 8.34, 13.9], [-4.33, 10.85, 13.91], [-1.44, 7.51, 15.37], [-5.78, 10.01, 15.36], [-4.33, 7.5, 15.36], [-2.88, 10.01, 15.35], [-2.88, 8.34, 16.8], [-7.22, 10.85, 16.79], [-5.78, 8.35, 16.8], [-4.33, 10.85, 16.8], [-1.44, 7.51, 18.25], [-5.78, 10.01, 18.25], [-4.33, 7.51, 18.25], [-2.88, 10.01, 18.25], [-2.89, 8.35, 19.7], [-7.22, 10.85, 19.71], [-5.78, 8.35, 19.7], [-4.33, 10.85, 19.7], [1.44, 9.18, 1.96], [4.32, 7.52, 4.36], [7.2, 5.85, 6.71], [1.43, 9.19, 9.1], [4.52, 7.48, 11.3], [2.91, 8.34, 13.9], [-1.44, 10.85, 13.81], [0.01, 8.34, 13.91], [1.46, 10.85, 13.91], [4.34, 7.51, 15.37], [0.0, 10.01, 15.35], [1.46, 7.51, 15.35], [2.9, 10.01, 15.36], [2.9, 8.34, 16.8], [-1.44, 10.85, 16.79], [0.0, 8.34, 16.8], [1.45, 10.85, 16.8], [4.34, 7.51, 18.25], [0.0, 10.01, 18.25], [1.45, 7.51, 18.25], [2.9, 10.01, 18.25], [2.89, 8.34, 19.7], [-1.44, 10.85, 19.7], [0.0, 8.35, 19.7], [1.45, 10.85, 19.7], [2.86, 1.69, 1.98], [1.44, 4.16, 1.99], [0.01, 1.68, 1.99], [-2.89, 5.0, 4.38], [-1.46, 2.52, 4.36], [-0.02, 5.01, 4.37], [-0.06, 3.34, 6.75], [1.43, 0.84, 6.71], [2.86, 3.34, 6.73], [2.9, 1.66, 9.09], [1.41, 4.2, 9.1], [0.01, 1.64, 9.0], [-2.9, 5.08, 11.57], [0.02, 5.08, 11.57], [-0.03, 6.69, 1.99], [-1.45, 9.16, 1.99], [-2.88, 6.69, 1.99], [-5.78, 10.02, 4.38], [-4.35, 7.52, 4.36], [-2.9, 10.02, 4.36], [-2.91, 8.38, 6.75], [-1.46, 5.83, 6.75], [-0.02, 8.35, 6.73], [0.0, 6.68, 9.08], [-1.48, 9.29, 9.12], [-2.91, 6.68, 9.08], [-5.75, 10.01, 11.56], [-4.37, 7.52, 11.58], [-2.95, 9.89, 11.59], [5.75, 6.69, 1.99], [4.33, 9.16, 1.99], [2.9, 6.69, 2.0], [-0.0, 10.01, 4.36], [1.43, 7.52, 4.36], [2.87, 10.02, 4.36], [2.86, 8.36, 6.71], [4.32, 5.86, 6.75], [5.75, 8.34, 6.78], [4.32, 9.22, 9.08], [2.87, 6.68, 9.08], [0.08, 9.94, 11.58], [1.5, 7.54, 11.57], [2.88, 9.99, 11.57], [-1.44, 2.66, 11.8]], "top_of_the_easiest_route_A": [[1.45, 2.5, 25.11], [1.45, 2.5, 21.14], [-2.9, 5.01, 21.14], [-1.44, 2.5, 21.14], [0.01, 5.01, 21.14], [-0.0, 3.34, 22.6], [-4.33, 5.84, 22.64], [-2.89, 3.34, 22.6], [-1.44, 5.84, 22.6], [-1.44, 7.51, 25.11], [-1.44, 7.51, 21.14], [-5.78, 10.02, 21.14], [-4.33, 7.5, 21.14], [-2.88, 10.02, 21.14], [-2.89, 8.35, 22.6], [-7.22, 10.85, 22.64], [-5.78, 8.35, 22.6], [-4.33, 10.84, 22.6], [4.34, 7.51, 25.11], [4.34, 7.51, 21.14], [-0.0, 10.02, 21.14], [1.45, 7.5, 21.14], [2.9, 10.02, 21.14], [2.89, 8.35, 22.6], [-1.44, 10.85, 22.64], [0.0, 8.35, 22.6], [1.45, 10.84, 22.6], [-2.83, 4.97, 24.92], [-1.44, 2.57, 24.92], [-0.06, 4.97, 24.92], [-5.72, 9.98, 24.92], [-4.33, 7.58, 24.92], [-2.94, 9.98, 24.92], [0.06, 9.98, 24.92], [1.45, 7.58, 24.92], [2.84, 9.98, 24.92], [-1.44, 4.16, 1.96], [1.46, 2.48, 4.33], [4.34, 0.77, 6.72], [-1.34, 4.14, 9.1], [1.46, 2.57, 11.24], [0.0, 3.35, 13.91], [-4.34, 5.85, 13.83], [-2.88, 3.35, 13.92], [-1.45, 5.85, 13.92], [1.44, 2.52, 15.37], [-2.9, 5.02, 15.36], [-1.44, 2.51, 15.36], [0.01, 5.02, 15.36], [0.0, 3.35, 16.8], [-4.34, 5.85, 16.79], [-2.89, 3.35, 16.8], [-1.44, 5.85, 16.8], [1.45, 2.51, 18.25], [-2.89, 5.01, 18.25], [-1.44, 2.51, 18.25], [0.0, 5.01, 18.25], [0.0, 3.34, 19.7], [-4.33, 5.84, 19.71], [-2.89, 3.34, 19.7], [-1.44, 5.84, 19.7], [-4.33, 9.17, 1.96], [-1.44, 7.48, 4.34], [1.49, 5.78, 6.85], [-4.5, 9.22, 9.09], [-1.44, 7.51, 11.36], [-2.9, 8.35, 13.91], [-7.22, 10.86, 13.84], [-5.78, 8.35, 13.91], [-4.33, 10.86, 13.93], [-1.45, 7.52, 15.38], [-5.78, 10.02, 15.36], [-4.33, 7.51, 15.36], [-2.88, 10.02, 15.36], [-2.89, 8.35, 16.8], [-7.22, 10.85, 16.79], [-5.78, 8.35, 16.8], [-4.33, 10.85, 16.8], [-1.44, 7.52, 18.25], [-5.78, 10.02, 18.25], [-4.33, 7.51, 18.25], [-2.88, 10.02, 18.25], [-2.89, 8.35, 19.7], [-7.22, 10.85, 19.71], [-5.78, 8.35, 19.7], [-4.33, 10.85, 19.7], [1.45, 9.16, 1.95], [4.34, 7.49, 4.3], [7.27, 5.8, 6.7], [1.42, 9.17, 9.08], [4.36, 7.52, 11.38], [2.89, 8.36, 13.92], [-1.45, 10.86, 13.83], [-0.0, 8.36, 13.91], [1.44, 10.86, 13.9], [4.33, 7.52, 15.38], [-0.0, 10.02, 15.35], [1.44, 7.52, 15.36], [2.89, 10.02, 15.36], [2.89, 8.35, 16.8], [-1.44, 10.85, 16.79], [-0.0, 8.35, 16.8], [1.44, 10.85, 16.8], [4.34, 7.52, 18.25], [-0.0, 10.02, 18.25], [1.44, 7.51, 18.25], [2.89, 10.02, 18.25], [2.89, 8.35, 19.7], [-1.44, 10.85, 19.71], [0.0, 8.35, 19.7], [1.45, 10.85, 19.7], [2.87, 1.68, 1.97], [1.45, 4.14, 1.99], [0.03, 1.67, 1.98], [-2.86, 4.98, 4.36], [-1.43, 2.48, 4.34], [0.01, 4.98, 4.37], [0.01, 3.3, 6.67], [1.47, 0.83, 6.72], [2.92, 3.28, 6.68], [3.01, 1.52, 9.1], [0.02, 1.59, 9.04], [-2.84, 5.01, 11.59], [-1.43, 2.56, 11.58], [-0.05, 5.03, 11.62], [-0.02, 6.67, 1.98], [-1.44, 9.14, 1.98], [-2.86, 6.67, 1.98], [-5.77, 9.99, 4.37], [-4.32, 7.49, 4.35], [-2.88, 9.98, 4.36], [-2.91, 8.31, 6.73], [-1.44, 5.8, 6.75], [-0.02, 8.28, 6.73], [0.05, 6.66, 9.13], [-1.48, 9.11, 9.04], [-2.9, 6.64, 9.08], [-5.72, 10.02, 11.65], [-4.34, 7.54, 11.57], [-2.94, 9.99, 11.57], [5.76, 6.68, 1.98], [4.34, 9.14, 1.98], [2.91, 6.67, 1.98], [0.03, 9.97, 4.36], [1.43, 7.45, 4.33], [2.91, 10.01, 4.32], [2.74, 8.39, 6.51], [4.37, 5.82, 6.69], [5.82, 8.3, 6.7], [5.98, 6.54, 9.18], [3.85, 7.83, 8.69], [0.03, 10.02, 11.57], [1.45, 7.56, 11.57], [2.84, 10.01, 11.57], [1.43, 4.17, 9.03]]}, "run_times": ["search for forms and paths on the learned potential PET-MAD (155 atoms): 798 s on 16 vCPUs (AMD EPYC).", "r²SCAN relaxations of forms, paths and saddles in the DFT code, 9 runs (155 atoms): 10 to 79 s each on one H100.", "force constants on the learned potential PET-MAD, from which DFT's optimiser starts, 5 runs (155 atoms): 58 to 244 s each on 8 vCPUs (AMD EPYC).", "search for forms and paths on the learned potential PET-MAD, 10 runs (107 to 155 atoms): 2 to 292 s each on 8 vCPUs (AMD EPYC, Intel Xeon).", "r²SCAN single point, with a search for lower electronic states, in the DFT code, 10 runs (155 to 156 atoms): 46 to 59 s each on one H100.", "PBEsol stresses of the perfect crystal, for its lattice, in the DFT code (4 atoms): 5 s on 16 vCPUs (AMD EPYC).", "PBEsol single point, with a search for lower electronic states, in the DFT code, 4 runs (155 atoms): 24 to 26 s each on one H100.", "RPBE stresses of the perfect crystal, for its lattice, in the DFT code (4 atoms): 5 s on 16 vCPUs (AMD EPYC).", "RPBE single point, with a search for lower electronic states, in the DFT code, 4 runs (155 to 156 atoms): 25 to 33 s each on one H100.", "RPBE single point, with a search for lower electronic states, in the DFT code (155 atoms): 723 s on 16 vCPUs (AMD EPYC 9755).", "PBEsol single point, with a search for lower electronic states, in the DFT code (156 atoms): 24 s on one H200.", "r²SCAN relaxations of forms, paths and saddles in the DFT code, 6 runs (107 atoms): 149 to 660 s each on 8 vCPUs (AMD EPYC, AMD EPYC 9755, Intel Xeon).", "r²SCAN single point, with a search for lower electronic states, in the DFT code, 6 runs (107 to 108 atoms): 370 to 550 s each on 8 vCPUs (AMD EPYC, Intel Xeon).", "PBEsol single point, with a search for lower electronic states, in the DFT code, 3 runs (107 to 108 atoms): 115 to 187 s each on 8 vCPUs (AMD EPYC, AMD EPYC 9755).", "RPBE single point, with a search for lower electronic states, in the DFT code, 3 runs (107 to 108 atoms): 118 to 234 s each on 8 vCPUs (AMD EPYC, AMD EPYC 9755)."]}